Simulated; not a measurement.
{"formula": "Zr8C5N3", "space_group": "R-3m", "property": "pair of antisites", "of": {"defect": "C and N on each other's sites", "charge": 0}, "method": {"name": "r²SCAN supercell, relaxed in a fixed cell", "program": "dft", "known_error": "It wasn't checked against measurement; in our tests larger cells changed it by up to 0.52 eV, and may change it by more where the two atoms aren't neighbours or leave their sites."}, "notes": ["Two nearby atoms of unlike elements, from among C and N, were exchanged in a supercell of 64 atoms that repeats every 9.3 Å, and all atoms were relaxed in the fixed cell.", "An element's sites are numbered in the order in which the structure lists them."], "structure": {"cell": {"a": 6.599, "c": 16.167}, "sites": [["Zr", "6c", 0, 0, 0.2489], ["Zr", "18h", 0.1663, 0.8337, 0.0837], ["C", "3a", 0, 0, 0], ["C", "3b", 0, 0, 0.5], ["C", "9d", 0.5, 0, 0.5], ["N", "9e", 0.5, 0, 0]], "relaxed_in": "r²SCAN", "starting_structure": "a guess, made by putting other elements into another crystal's structure, and relaxing or resizing it with learned potentials"}, "values": {"energy_to_exchange_two_nearby_atoms_eV": -0.04}, "ground_state": {"method": "r²SCAN", "program": "dft", "energy_above_hull_meV_per_atom": 6, "magnetic_order": "none"}, "notes_on_the_results": {"notes": ["The cheapest pair is C2–N (3.30 Å), whose exchange takes −0.04 eV. Since that is below zero, the crystal is lower with some atoms exchanged than in this order.", "The mean distance to the atoms that were nearest to each site goes from 2.33 to 2.34 Å with N on C2's site (6 Zr) and from 2.34 to 2.33 Å with C on N's site (6 Zr).", "A learned potential (PET-OMat) gave DFT its first guesses, and found no other low minimum by pushing the atoms around this pair, leaving aside any in which it goes back. Also relaxed: C1–N (3.30 Å), at the same energy; C3–N (3.30 Å), 0.02 eV higher. The relaxation kept any symmetry that the pair has, which may be all that stops its atoms from going back."]}, "run_times": {"this_property": ["The learned potential PET-OMat, relaxations of a supercell with an antisite pair (64 atoms, 3 defect positions): 33 s on 16 vCPUs (AMD EPYC).", "r²SCAN relaxation in a fixed cell, 4 runs (64 atoms, 3×3×3 k-mesh): from 36 s (3 steps) to 72 s (4 steps) on 16 vCPUs (Intel Xeon), summing to 3.7 min.", "r²SCAN single point, 10 runs: from 18 s (16 atoms, 784 k-points) to 3.7 min (64 atoms, 196 k-points) on 16 vCPUs, summing to 18 min.", "r²SCAN single point (16 atoms, 108 k-points): 16 s on 4 vCPUs (Intel Xeon).", "Together these used 6.0 vCPU-hours.", "Its runs, timed or not, include those on the perfect crystal."]}}